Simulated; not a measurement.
{"property": "energy of slip along a plane", "host": "CdS", "host_structure": "wurtzite", "slip": "slip by 1/3[1 -1 0 0] on (0 0 0 1), in the glide set", "condition": "−2% of biaxial strain", "series": ["The slip by 1/3[1 -1 0 0] on (0 0 0 1), in the glide set in wurtzite CdS, by biaxial strain"], "definition": "It's the generalised stacking-fault energy: the excess over the perfect crystal, for each unit of area, as the crystal above a plane slips on that below. Its highest value is the unstable fault energy, and isn't a dislocation's Peierls barrier. On the straight path the atoms and the cell relax only along the normal. No atom relaxes along the vector, and the plane keeps its smallest cell, so a lower route may exist. Where the plane has unlike gaps between its layers of atoms, the curve is for one of them, which the structure shows. The strain lies in the fault's plane, and the crystal is free along the normal.", "method": "r²SCAN, with plane waves and PAW, in a leaning periodic cell of 12 atoms with no vacuum, and one slip plane in its 21 Å. The learned potential PET-MAD mapped 99 shifts, up to 0.8 Å to either side of the straight path, in the unstrained neutral crystal. It found no route over 4% lower, and r²SCAN's top fell by under 2% when it was shaken and freed sideways. The plane waves faded out smoothly about a cutoff of 390 eV, with Gaussian smearing of 0.05 eV, and energies are taken to zero width. It was relaxed on 7×7×1 k-points, and its energy is on 11×11×1. The DFT code's search for lower electronic states ran on each final structure, and included magnetic ones. HSE06, PBEsol and LDA repeated the highest points and the end as single points on r²SCAN's structures, at 300, 300 and 300 eV. The structures were scaled by 0.991 for PBEsol and 0.979 for LDA, which brings the pure host to that functional's own volume. HSE06 took the coarser mesh, and its energies add r²SCAN's change from that to the finer one. There is no spin–orbit coupling, and no vibration or temperature. Neighbours are listed out to 3.10 Å, or to 1.22 times the nearest one's distance if that is more.", "known_errors": "The energy of slip hasn't been checked against measurements. Cells half as long again moved six curves' tops by 0.3% on average. A search on a wider grid, with about four times the points, found no lower unbroken path for any of 20 curves drawn at random. The effect of strain or of carriers hasn't been checked against measurements.", "geometry_r2SCAN": {"vector_in_the_printed_cells_ang": [0.0, 2.356, 0.0], "its_length_ang": 2.356, "gap_between_the_atomic_planes_ang": 0.912}, "straight_path": {"highest_energy_mJ_per_m2": {"r2SCAN": 663, "HSE06": 646, "PBEsol": 677, "LDA": 745}, "its_share_of_the_vector": 0.5, "steepest_slope_r2SCAN_GPa": 9.33, "curve_r2SCAN": {"share_of_the_vector": [0.1, 0.2, 0.3, 0.4, 0.5, 0.6, 0.7, 0.8, 0.9, 1.0], "energy_mJ_per_m2": [122, 337, 516, 626, 663, 628, 520, 343, 130], "restoring_stress_GPa": [8.53, 8.85, 6.2, 3.09, 0.04, -3.01, -6.11, -8.75, -8.46, 0.0], "expansion_along_the_normal_ang": [0.06, 0.15, 0.24, 0.29, 0.31, 0.29, 0.24, 0.16, 0.06, 0.01], "gap_on_the_mesh_eV": [2.03, 1.87, 1.72, 1.62, 1.59, 1.62, 1.7, 1.84, 1.99, 2.06], "shortest_distance_across_the_plane_ang": ["S–Cd 2.45", "S–Cd 2.41", "S–Cd 2.40", "S–Cd 2.39", "S–Cd 2.39", "S–Cd 2.39", "S–Cd 2.40", "S–Cd 2.41", "S–Cd 2.45", "S–Cd 2.53"]}, "at_the_highest_point_r2SCAN": {"on_the_coarser_mesh_mJ_per_m2": 663, "nearest_inequivalent_atoms": [{"element": "S", "height_ang": -4.06, "neighbours_ang": "1 Cd at 2.520, 3 Cd at 2.531", "bader_charge_e": -0.94}, {"element": "Cd", "height_ang": -3.13, "neighbours_ang": "1 S at 2.508, 3 S at 2.531", "bader_charge_e": 0.96}, {"element": "S", "height_ang": -0.62, "neighbours_ang": "2 Cd at 2.389, 1 Cd at 2.508", "bader_charge_e": -0.93}, {"element": "Cd", "height_ang": 0.62, "neighbours_ang": "2 S at 2.389, 1 S at 2.503", "bader_charge_e": 0.91}, {"element": "S", "height_ang": 3.13, "neighbours_ang": "1 Cd at 2.503, 3 Cd at 2.534", "bader_charge_e": -0.94}, {"element": "Cd", "height_ang": 4.06, "neighbours_ang": "1 S at 2.521, 3 S at 2.534", "bader_charge_e": 0.94}], "cell_ang": [[4.081, 0.0, 0.0], [2.04, 3.534, 0.0], [0.0, 1.178, 20.989]], "atoms_ang": ["Cd 2.040 1.178 0.354", "S 2.040 1.178 2.874", "Cd 4.081 2.356 3.800", "S 4.081 2.356 6.308", "Cd 2.040 2.356 7.552", "S 2.040 2.356 10.055", "Cd 4.081 3.534 10.988", "S 4.081 3.534 13.508", "Cd 2.040 2.356 14.440", "S 2.040 2.356 16.960", "Cd 4.081 3.534 17.891", "S 4.081 3.534 20.412"]}}, "perfect_crystal_r2SCAN": {"space_group": "P6_3mc (186)", "unstrained_cell_to_which_the_indices_refer": {"a_ang": 4.164, "b_ang": 4.164, "c_ang": 6.765, "alpha": 90.0, "beta": 90.0, "gamma": 120.0}, "bulk_modulus_at_fixed_shape_and_sites_GPa": 60, "unstrained_gap_eV": 1.64, "stress_xx_yy_zz_GPa_tension_positive": [-1.9, -1.9, 0.0], "atoms": [{"element": "Cd", "neighbours_ang": "3 S at 2.526, 1 S at 2.536", "bader_charge_e": 0.94}, {"element": "S", "neighbours_ang": "3 Cd at 2.526, 1 Cd at 2.536", "bader_charge_e": -0.94}]}, "run_times": ["r²SCAN relaxation of the perfect crystal, in the DFT code (4 atoms): 13 s on 8 vCPUs (AMD EPYC).", "a search of paths of slip on the learned potential PET-MAD (8 atoms): 21 s on 16 vCPUs (AMD EPYC).", "r²SCAN single points of the perfect crystal, in the DFT code (12 atoms): 63 s on 8 vCPUs (Intel Xeon).", "r²SCAN relaxations and single points along a slip, in the DFT code, 2 runs (12 atoms): 69 to 303 s each on 16 vCPUs (Intel Xeon 6975P-C, Intel Xeon Platinum 8488C).", "HSE06 single points on r²SCAN's structures, in the DFT code (12 atoms): 142 s on 16 vCPUs (AMD EPYC 9755).", "PBEsol search for the perfect crystal's volume, in the DFT code (4 atoms): 5 s on 8 vCPUs (AMD EPYC).", "PBEsol single points on r²SCAN's structures, in the DFT code (12 atoms): 39 s on 16 vCPUs (Intel Xeon).", "LDA search for the perfect crystal's volume, in the DFT code (4 atoms): 4 s on 8 vCPUs (AMD EPYC).", "LDA single points on r²SCAN's structures, in the DFT code (12 atoms): 36 s on 16 vCPUs (Intel Xeon)."]}